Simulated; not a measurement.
{"film": "amorphous In–Zn oxide (In:Zn = 1:1)", "defect": "one added F", "series": "Added F atoms in amorphous In–Zn oxide (In:Zn = 1:1), from site to site", "method": "Plane-wave PAW DFT in our DFT code, at the one k-point (¼, ¼, ¼) and at the film's own fixed lattice. r²SCAN found the structures, with the middle of a smooth cutoff at 330 eV in the searches and then at 540 eV. HSE06, DD-PBE0 and HISS are single points at those structures, at 510 eV. DD-PBE0 has 1/ε∞ = 0.248 of exact exchange, by the film's calculated ε∞, and HISS is a double range-separated hybrid. An even number of electrons was relaxed without spin, and then tested for a lower magnetic state in r²SCAN, but not in the hybrids. \"HSE06, relaxed\" is no single point, but has each structure converged again in HSE06. At each charge DFT relaxed starting structures about the site. Where a first round of those gave a form of the wanted sort, with an even number of electrons, a learned potential proposed more. The lowest form of that sort was taken, which needn't be the lowest in the cell. Where hops were searched, it then settled, step by step, into any lower minimum that it reaches with its charge kept, either over less than 0.2 eV or, if that minimum is no hop away, by a way no higher than its lowest hop. The film wasn't annealed about it. Only the ion F⁻ was searched, between the film's atoms or in the place of an O that it pushes out. The first starts lay within about 3.5 Å of the chosen O, and were followed wherever they relaxed to. A hop moves the defect by over 1.5 Å, or changes which anions are bonded to each other. It keeps its charge all the way, and in r²SCAN has a barrier back of at least 0.15 eV. Ways on which the charge leaves for a band weren't aimed at, and don't count. A move of under 2.5 Å counts only if the ion both loses a metal and gains one. Changing places with an O was hardly searched. A hop may only cross the void that it's in, and leaving that can take several times as much, so the lowest doesn't show how mobile it is. A hop's barrier is r²SCAN's highest saddle over the start, with no zero-point energy or correction for images. Where it has several, those within 0.1 eV of that one were tested too, and some lower ones, as where its prefactor is large. Its rate adds the waiting time over any of them that lengthens the wait by a quarter or more in some method. An untested one may still be the slowest. A rate is along that one way, and counts no time in any minimum but the start. A hop's end may fall further. A single hop may be undone, so these aren't the activation energies of diffusion. Climbing-image nudged elastic bands (NEBs) ran towards the likeliest neighbouring minima. A saddle was sought at each hump, and any that converged was relaxed down both sides, until saddles, or NEBs with no hump, joined the two ends, or a few rounds had run. The lowest hops found are given, with each sort of end in turn. Rates are from harmonic transition-state theory with quantum modes and no thermal expansion, times Skodje and Truhlar's tunnelling factor for a parabolic barrier. A prefactor is one saddle's rate divided by exp(−barrier/kT), so it includes the zero-point energy, which the barrier leaves out. Every method's rate has r²SCAN's prefactor, in which any other mode within 15 cm⁻¹ of zero counts as 15. The modes are the whole cell's, at the lower cutoff. Structures and charges are r²SCAN's. A way that was still unjoined after a few rounds of NEBs was dropped, unless those put it under every joined hop, in which case more were run. In, Ga and Zn count as bonded to O, F or N within 2.65, 2.35 and 2.5 Å, and to Cl within 0.35 more. Two anions are bonded within 2.1 Å, or 2.3 with Cl. A metal's count of O leaves out an added O₂. Its bond to O is broken or made if it passes that length by 0.15 Å on both sides.", "film's_making": "The film is modelled by 7 cubic, periodic and stoichiometric cells of 162 atoms, with no surface and no hydrogen of their own. A learned potential cooled each from a melt, at 10 K/ps from 1,900 to 700 K, at no pressure. 5 more of this film's cells were dropped for beginning to crystallise. r²SCAN relaxed the cells to zero pressure, though a cube keeps a shear stress of about 1 GPa, and aged them: it put a vacancy (neutral, and +2) or a proton at each O, or a hydride beside each metal atom, relaxed, undid that and relaxed again, and kept any form that was over 0.04 eV lower with no O–O or metal–metal bond. A wider search can still find lower ones. A sputtered or ALD film isn't made so, and its structure may differ.", "known_errors": "At 14 sites of seven such defects in two compositions, r²SCAN's search was repeated with about twice the starts and paths. Two, of F and Cl in an O's place, found lower starts and hadn't ended. Of the others' 14 lowest barriers, eight stayed within 0.05 eV, and six fell, by 3 to 23%, so a lower hop is often missed. Converged again in cells four times as large, in r²SCAN at the lower cutoff, 13 barriers moved by 0.06 eV (root mean square; 4% of their mean), and one of them by about 20%. Another, which moves 26 atoms, didn't converge there. At the same structures, 94 r²SCAN barriers, none of them O₂'s, differed in VASP by 0.05 eV (root mean square; 4% of their mean), and the oxide ion's by 9%. Against the RPA at the same structures, 131 barriers of F, Cl, N₂ and the oxide ion differed by 8% in r²SCAN, 4% in HSE06, 5% in DD-PBE0 and 14% in HISS (root mean squares, over their mean of 1.3 eV). These defects' prefactors weren't tested, and nor was the harmonic approximation.", "lab_check": "We know of no measured barrier or rate that is surely this defect's, so these values are unchecked.", "cell": {"atoms": "In36 Zn36 O90", "side_Å": 12.77, "film's_density_g/cm³": 6.32}, "site": "cell 2, site 93, an O that was chosen at random, apart from its cell's others", "charges": [{"charge": "−1", "start": {"it_is": "a fluoride ion", "its_anions": [{"atom": "F", "its_metals_(and_how_many_O_each_has)": "Zn at 2.20 Å (4 O), In at 2.22 Å (5 O), In at 2.37 Å (5 O), In at 2.46 Å (4 O)", "Bader_charge_e": -0.82}]}, "search": "21 relaxations at neighbouring places, 26 NEBs and 31 saddles, some of which may be the same", "hops": [{"hop": "F moves to another place", "its_move_Å": 3.89, "its_metals": {"kept": "In", "lost": "In2Zn", "gained": "InZn"}, "saddles_on_the_way": 2, "film's_change": {"furthest_move": "F by 3.89 Å", "move_over_0.5_Å": "1 F, 1 O and 1 Zn", "bonds_broken": "2 Zn–O", "bonds_made": "1 In–O and 1 Zn–O"}, "saddle": {"its_unstable_mode_moves_most": "F", "its_anions": [{"atom": "F", "its_metals_(and_how_many_O_each_has)": "In at 2.09 Å (5 O), In at 2.19 Å (4 O)", "Bader_charge_e": -0.78}], "atoms_within_3.5_Å_of_the_moving_F_xyz": "F 0.00 0.00 0.00; In 1.55 1.37 -0.30; In 0.44 -1.87 -1.06; O 2.24 -0.74 -0.60; O -2.01 1.37 0.22; O -1.68 -1.66 -0.96; Zn -2.37 0.24 -1.27; O 1.28 1.93 1.74; O 0.41 2.94 -1.30; In -2.25 -2.12 1.16; O 1.10 -3.11 0.49; O -0.89 -1.94 2.69; In 2.79 -1.75 1.18", "imaginary_wavenumber_cm⁻¹": 103}, "end": {"it_is": "a fluoride ion", "its_anions": [{"atom": "F", "its_metals_(and_how_many_O_each_has)": "Zn at 2.24 Å (4 O), In at 2.27 Å (4 O), In at 2.28 Å (6 O)", "Bader_charge_e": -0.81}]}, "end_over_the_start_eV": {"r²SCAN": 0.42, "HSE06": 0.53, "DD-PBE0": 0.52, "HISS": 0.58, "HSE06, relaxed": 0.52}, "barrier_eV": {"r²SCAN": 1.69, "HSE06": 1.67, "DD-PBE0": 1.67, "HISS": 1.69, "HSE06, relaxed": 1.66}, "barrier's_range_across_methods": {"eV": 0.03, "percent_of_their_mean": 2}, "zero-point_change_eV": 0.03, "rates": {"100 °C": {"prefactor_THz": 1.8, "log10_of_the_rate_per_second": {"r²SCAN": -10.5, "HSE06": -10.3, "DD-PBE0": -10.4, "HISS": -10.6, "HSE06, relaxed": -10.2}, "range_in_decades": 0.4}, "250 °C": {"prefactor_THz": 2.1, "log10_of_the_rate_per_second": {"r²SCAN": -3.9, "HSE06": -3.8, "DD-PBE0": -3.8, "HISS": -4.0, "HSE06, relaxed": -3.7}, "range_in_decades": 0.3}, "400 °C": {"prefactor_THz": 2.3, "log10_of_the_rate_per_second": {"r²SCAN": -0.3, "HSE06": -0.2, "DD-PBE0": -0.2, "HISS": -0.3, "HSE06, relaxed": -0.1}, "range_in_decades": 0.2}}}, {"hop": "F moves to another place", "its_move_Å": 4.22, "its_metals": {"kept": "In", "lost": "In2Zn", "gained": "InZn2"}, "saddles_on_the_way": 1, "film's_change": {"furthest_move": "F by 4.22 Å", "move_over_0.5_Å": "1 F, 2 O and 1 Zn", "bonds_broken": "1 In–O and 1 Zn–O", "bonds_made": "3 In–O"}, "saddle": {"its_unstable_mode_moves_most": "F", "its_anions": [{"atom": "F", "its_metals_(and_how_many_O_each_has)": "In at 2.13 Å (5 O), In at 2.20 Å (5 O)", "Bader_charge_e": -0.82}], "atoms_within_3.5_Å_of_the_moving_F_xyz": "F 0.00 0.00 0.00; In -1.71 -1.24 0.29; In 1.73 1.29 -0.45; O -1.28 0.31 2.08; O -1.05 -1.48 -1.77; O 2.24 0.19 1.28; O 0.00 2.11 -1.52; Zn 0.83 -2.02 -1.46; O 1.62 -0.20 -2.06; In 0.55 -0.60 2.62; In -0.23 0.36 -2.92; In -1.31 2.23 1.45; O -0.89 -2.30 1.87; O 1.66 -2.79 0.22; O 1.43 2.82 1.03", "imaginary_wavenumber_cm⁻¹": 91}, "end": {"it_is": "a fluoride ion", "its_anions": [{"atom": "F", "its_metals_(and_how_many_O_each_has)": "Zn at 1.97 Å (3 O), Zn at 2.27 Å (4 O), In at 2.42 Å (5 O), In at 2.61 Å (5 O)", "Bader_charge_e": -0.82}]}, "end_over_the_start_eV": {"r²SCAN": 0.89, "HSE06": 0.95, "DD-PBE0": 0.95, "HISS": 1.08, "HSE06, relaxed": 0.91}, "barrier_eV": {"r²SCAN": 1.72, "HSE06": 1.87, "DD-PBE0": 1.87, "HISS": 2.09, "HSE06, relaxed": 1.86}, "barrier's_range_across_methods": {"eV": 0.36, "percent_of_their_mean": 19}, "zero-point_change_eV": -0.04, "rates": {"100 °C": {"prefactor_THz": 110.0, "log10_of_the_rate_per_second": {"r²SCAN": -9.2, "HSE06": -11.2, "DD-PBE0": -11.2, "HISS": -14.1, "HSE06, relaxed": -11.1}, "range_in_decades": 4.9}, "250 °C": {"prefactor_THz": 95.0, "log10_of_the_rate_per_second": {"r²SCAN": -2.6, "HSE06": -4.0, "DD-PBE0": -4.0, "HISS": -6.1, "HSE06, relaxed": -4.0}, "range_in_decades": 3.5}, "400 °C": {"prefactor_THz": 91.0, "log10_of_the_rate_per_second": {"r²SCAN": 1.1, "HSE06": 0.0, "DD-PBE0": 0.0, "HISS": -1.7, "HSE06, relaxed": 0.0}, "range_in_decades": 2.7}}}], "barriers_of_the_other_hops_that_were_found,_in_r²SCAN_at_the_lower_cutoff_eV": [2.28]}], "note_on_the_runs": "A run of rough relaxations has up to four, with the time of all and the steps of the longest.", "run_times": ["rough r²SCAN relaxations of a search, in our DFT code, 6 runs (163 atoms): 150 to 2,386 s each on 4 vCPUs (AMD EPYC, AMD EPYC 9755, Intel Xeon).", "rough r²SCAN bands, with their saddles and descents, in our DFT code, 26 runs (163 atoms): 450 to 11,367 s each on 4 vCPUs (AMD EPYC, AMD EPYC 9755, Intel Xeon).", "r²SCAN saddle search and single point, in our DFT code, 2 runs (163 atoms): 169 to 173 s each on 8 vCPUs (AMD EPYC).", "single points in HSE06, DD-PBE0, HISS, with the search for lower states, in our DFT code, 4 runs (163 atoms): 37 to 43 s each on one H100.", "HSE06 saddle search and single point, in our DFT code, 2 runs (163 atoms): 33 s each on one H100.", "r²SCAN relaxation and single point, in our DFT code, 2 runs (163 atoms): 148 to 301 s each on 8 vCPUs (AMD EPYC, AMD EPYC 9755).", "HSE06 relaxation and single point, in our DFT code, 2 runs (163 atoms): 20 to 27 s each on one H100.", "the whole cell's rough r²SCAN force constants, by finite differences, in our DFT code, 3 runs (163 atoms): 174 to 196 s each on one H100."]}